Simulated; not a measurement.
{"material": "Cm B₄C(010) on R-3m MgCN₂(11-20)", "family": "junctions of semiconductors and insulators", "design": {"substrate": "MgCN2", "film": "B4C", "fit": 1}, "method": "One abrupt interface between two stoichiometric slabs in vacuum, at 0 K, with the film strained to the substrate. Indices are on the axes of each space group's standard setting. Each crystal was relaxed beforehand in r²SCAN+rVV10 in VASP. The learned potential PET-MAD ranked its faces and endings, and with D3 chose the arrangement, and but for magnetic metals and some other magnets set the film's thinning and inner displacements and each slab's far face, which DFT holds as they are. r²SCAN+rVV10 in our DFT code (PAW, 480 eV, dipole correction) relaxed up to 6 Å on each side of the interface, and the same atoms of each slab alone, for up to three pairs of endings. The values are those of the pair with the highest work of separation less the cost of its two cuts, which is the potential's less what the bare slabs gain in DFT. Band edges are those of the unstrained bulk crystals in HSE06, plus any spin–orbit shift from r²SCAN in VASP, lined up by the atoms' potentials in each slab's middle, and followed to the interface along any field there.", "check_against_measurements": {"summary": "The valence offsets were compared with published measurements on 103 pairs, whatever face was measured, and the conduction offsets on 40, many of them derived from measured gaps. They were 0.91 and 0.93 eV off (root mean square). Half of the valence offsets were within 0.38 eV, but 19 missed by over 1 eV, and the worst by 3.9 eV. Sorted afterwards, those with a face that is said to be made neutral by a partly filled plane, or with a warning of a field, did no better than predicting no change, and those with a gap of over 6 eV were about 1.2 eV off. The work and the dipole are unchecked. About a fifth of the library was added after this comparison: most of its magnets, ordered alloys and semimetals, every crystal of over 24 atoms, and those with Pr, Nd or a noble gas.", "properties": {"valence offset": {"bar": "missed, with a mean error in a change of 0.92 eV, against a bar of 0.35 and 1.76 for predicting no change", "least_change_taken_as_resolved": "0.95 eV"}, "conduction offset": {"bar": "missed, with a mean error in a change of 0.70 eV, against a bar of 0.35 and 1.42 for predicting no change", "least_change_taken_as_resolved": "0.95 eV"}}}, "known_limit": "Our DFT code often warns that a k-mesh, which is shifted off Γ, lacks the crystal's symmetry. For 107 bulk crystals with that warning, the HSE06 gaps were within 0.1 eV of VASP's. Its effect on the slabs is untested.", "warnings": ["B₄C is a small ordered cell, which stands for a crystal whose mixed atoms are usually disordered. Its gap and band edges may differ from a random one's by a few tenths of an eV.", "Real boron carbide's gap is much narrower than any ordered cell's.", "Nothing tests how far the two crystals would react in time, or whether this interface could be grown. Other faces, endings or oxygen contents can give very different values."], "caution": "Some of these results are doubtful; see the notes after them.", "substrate": {"formula": "MgCN2", "space_group": "R-3m", "lattice_lengths_A": [3.243, 3.243, 14.116], "face": "(11-20)", "cells_in_the_ending": 1, "outer_planes_before_relaxing": "MgCN₂, MgCN₂ at 1.6 Å", "on_the_relaxed_bare_face": "each element's outermost atom lies at a depth of 0.0 Å for C, 0.0 Å for N and 0.3 Å for Mg", "hse06_gap_eV": 5.03, "r2scan_rvv10_gap_without_spin_orbit_coupling_eV": 4.21, "spin_orbit_coupling_included": false, "bare_ionisation_energy_eV": 6.03, "bare_electron_affinity_eV": 1.01}, "film": {"formula": "B4C", "space_group": "Cm", "lattice_lengths_A": [8.747, 5.592, 5.041], "face": "(010)", "cells_in_the_ending": 1, "outer_planes_before_relaxing": "B₂, B₂ at 0.5 Å, B₄C₃ at 1.4 Å, B₂ at 2.3 Å", "on_the_relaxed_bare_face": "each element's outermost atom lies at a depth of 0.0 Å for B and 1.3 Å for C", "note": "The lattice lengths are the unstrained crystal's, and the bare levels the strained film's.", "hse06_gap_eV": 3.78, "r2scan_rvv10_gap_without_spin_orbit_coupling_eV": 3.19, "spin_orbit_coupling_included": false, "bare_ionisation_energy_eV": 6.14, "bare_electron_affinity_eV": 2.35}, "fit": "2 cells of B₄C(010) on 3 of MgCN₂(11-20), with [001] along [1-10-1], in 79.3 Å² and 324 atoms; the film is strained by +3.1% and −0.5% in the plane and −0.4% along its normal", "values": {"valence_offset_eV": 1.37, "conduction_offset_eV": 0.13, "work_of_separation_J_per_m2": 1.63, "shortest_distance_across_A": 1.53, "interface_dipole_eV": 1.47, "alignment": "between types I and II, as the two conduction edges are nearly level"}, "standard_errors": {}, "definitions": {"valence_offset_eV": "The film's valence edge less the substrate's.", "conduction_offset_eV": "The film's conduction edge less the substrate's.", "work_of_separation_J_per_m2": "The energy to part the interface into two relaxed slabs, with the film still strained.", "shortest_distance_across_A": "The shortest distance between an atom of the substrate and one of the film.", "interface_dipole_eV": "How far joining raises the film's levels against the substrate's, from where a common vacuum level puts them."}, "search": ["the learned potential PET-MAD, with D3's dispersion, relaxed 32 placings of 2 pairs of endings, and has a work of separation of 1.40 J/m² for this one", "MgCN₂ ends, before relaxing and in one cell of its face, in MgCN₂, MgCN₂ at 1.6 Å", "B₄C ends, before relaxing and in one cell of its face, in B₂, B₂ at 0.5 Å, B₄C₃ at 1.4 Å, B₂ at 2.3 Å"], "other_endings": ["in the same DFT with B₄C ending in B, B₂ at 0.5 Å, B at 1.0 Å, B₄C₃ at 1.9 Å (the cut goes through a plane of B₂, and leaves it partly filled, with B), which ranks 0.76 J/m² behind: valence offset +1.30 eV, conduction offset +0.06 eV, dipole +1.51 eV and work of separation 0.60 J/m², with a bare ionisation energy of 6.24 eV for B₄C and B–N nearest across (its joined cell's furthest atom, of B, moved 1.16 Å; less sure, for states deep in a bare slab's gap)"], "bonding": "shortest distance across 1.53 Å (B–N, the film's atom first); contacts within 1.17 times their covalent radii and 0.7 Å of both atoms' shortest: B–N 5.0 per nm² at 1.53–1.58 Å, C–Mg 3.8 per nm² at 2.21–2.41 Å, B–Mg 1.3 per nm² at 2.25 Å", "structure": {"cell_A": [[5.064, 0.0, 0.0], [-1.166, 15.656, 0.0], [0.0, 0.0, 50.4]], "symbols": "Mg C N N Mg C N N Mg C N N Mg C N N Mg C N N Mg C N N Mg C N N Mg C N N Mg C N N Mg C N N Mg C N N Mg C N N Mg C N N Mg C N N Mg C N N Mg C N N Mg C N N Mg C N N Mg C N N Mg C N N Mg C N N Mg C N N Mg C N N Mg C N N Mg C N N Mg C N N Mg C N N Mg C N N Mg C N N Mg C N N Mg C N N Mg C N N Mg C N N Mg C N N Mg C N N Mg C N N B B B B B B B B C C C B B B B B B B B B B B B C C C B B B B B B B B B B B B C C C B B B B B B B B B B B B C C C B B B B B B B B B B B B C C C B B B B B B B B B B B B C C C B B B B B B B B B B B B C C C B B B B B B B B B B B B C C C B B B B B B B B B B B B C C C B B B B B B B B B B B B C C C B B B B B B B B B B B B C C C B B B B B B B B B B B B C C C B B B B", "substrate_atoms": 144, "positions_from_the_learned_potential_A": [[4.03, 2.61, 7.37], [0.46, 5.22, 7.08], [3.57, 0.65, 7.11], [4.49, 4.56, 7.11], [3.0, 5.22, 8.64], [1.5, 2.61, 8.79], [2.6, 3.12, 8.79], [0.39, 2.09, 8.8], [4.03, 2.61, 10.43], [0.45, 5.22, 10.38], [3.66, 0.47, 10.38], [4.39, 4.75, 10.38], [2.99, 5.22, 12.01], [1.49, 2.61, 12.01], [2.63, 3.06, 12.01], [0.36, 2.16, 12.01], [4.03, 2.61, 13.63], [0.46, 5.22, 13.63], [3.67, 0.45, 13.63], [4.38, 4.77, 13.63], [2.99, 5.22, 15.25], [1.49, 2.61, 15.25], [2.63, 3.06, 15.25], [0.36, 2.16, 15.25], [4.03, 2.61, 16.88], [0.46, 5.22, 16.88], [3.67, 0.45, 16.88], [4.38, 4.77, 16.88], [2.99, 5.22, 18.5], [1.49, 2.61, 18.5], [2.63, 3.06, 18.5], [0.36, 2.16, 18.5], [4.03, 2.62, 20.08], [0.45, 5.19, 20.15], [3.66, 0.48, 20.16], [4.38, 4.73, 20.18], [2.98, 5.22, 21.74], [1.5, 2.57, 21.82], [2.63, 3.04, 21.8], [0.38, 2.1, 21.84], [4.03, 2.59, 23.31], [0.46, 5.11, 23.48], [3.61, 0.54, 23.57], [4.4, 4.62, 23.54], [3.81, 15.51, 25.13], [1.43, 2.65, 25.3], [2.44, 3.34, 25.39], [0.4, 1.98, 25.32], [1.96, 7.83, 7.37], [3.45, 10.44, 7.08], [1.5, 5.87, 7.11], [2.41, 9.78, 7.11], [0.92, 10.44, 8.64], [-0.58, 7.83, 8.79], [0.52, 8.34, 8.79], [3.38, 7.31, 8.8], [1.95, 7.83, 10.43], [3.44, 10.44, 10.38], [1.58, 5.69, 10.38], [2.31, 9.97, 10.38], [0.91, 10.44, 12.01], [-0.58, 7.83, 12.01], [0.56, 8.28, 12.01], [3.34, 7.38, 12.01], [1.95, 7.83, 13.63], [3.44, 10.44, 13.63], [1.59, 5.67, 13.63], [2.3, 9.98, 13.63], [0.91, 10.44, 15.25], [-0.58, 7.83, 15.25], [0.56, 8.28, 15.25], [3.34, 7.38, 15.25], [1.95, 7.83, 16.88], [3.44, 10.44, 16.88], [1.59, 5.67, 16.88], [2.3, 9.98, 16.88], [0.91, 10.44, 18.5], [-0.58, 7.83, 18.5], [0.56, 8.28, 18.5], [3.34, 7.38, 18.5], [1.96, 7.82, 20.11], [3.44, 10.45, 20.12], [1.58, 5.64, 20.14], [2.31, 9.99, 20.11], [0.9, 10.41, 21.69], [-0.58, 7.79, 21.73], [0.55, 8.26, 21.72], [3.36, 7.32, 21.74], [2.01, 7.79, 23.38], [3.41, 10.45, 23.31], [1.58, 5.58, 23.41], [2.31, 9.95, 23.27], [3.03, 5.38, 25.01], [-0.5, 7.74, 24.88], [0.63, 8.2, 24.86], [3.43, 7.31, 24.88], [-0.12, 13.05, 7.37], [1.37, 15.66, 7.08], [-0.58, 11.09, 7.11], [0.34, 15.0, 7.11], [0.01, 0.0, 8.64], [2.41, 13.05, 8.79], [3.51, 13.56, 8.79], [1.3, 12.53, 8.8], [-0.12, 13.05, 10.43], [1.37, 15.66, 10.38], [-0.49, 10.91, 10.38], [0.24, 15.19, 10.38], [-1.17, 15.66, 12.01], [2.4, 13.05, 12.01], [3.54, 13.5, 12.01], [1.27, 12.59, 12.01], [-0.13, 13.05, 13.63], [1.37, 15.66, 13.63], [-0.48, 10.89, 13.63], [0.23, 15.2, 13.63], [-1.17, 15.66, 15.25], [2.4, 13.05, 15.25], [3.54, 13.5, 15.25], [1.27, 12.59, 15.25], [-0.13, 13.05, 16.88], [1.37, 15.66, 16.88], [-0.48, 10.89, 16.88], [0.23, 15.2, 16.88], [-1.17, 15.66, 18.5], [2.4, 13.05, 18.5], [3.54, 13.5, 18.5], [1.27, 12.59, 18.5], [-0.14, 13.05, 20.07], [2.53, 0.02, 20.16], [-0.5, 10.91, 20.13], [0.23, 15.21, 20.17], [5.05, 0.01, 21.72], [2.34, 13.1, 21.74], [3.46, 13.58, 21.68], [1.22, 12.62, 21.8], [-0.3, 13.06, 23.22], [2.5, 0.0, 23.57], [-0.53, 10.97, 23.34], [0.24, 15.13, 23.59], [0.71, 10.2, 24.83], [2.58, 12.67, 25.13], [3.31, 13.54, 24.76], [1.91, 11.72, 25.56], [-0.12, 14.93, 43.32], [1.27, 14.08, 43.32], [1.29, 15.61, 42.79], [-0.14, 13.4, 42.78], [0.97, 0.39, 42.02], [2.38, 14.51, 42.01], [1.4, 12.94, 42.03], [1.46, 2.74, 42.24], [-1.08, 14.51, 41.99], [2.46, 3.68, 41.9], [0.44, 1.8, 41.9], [-0.19, 13.19, 41.07], [2.53, 0.14, 41.06], [3.26, 3.2, 40.66], [4.74, 2.3, 40.66], [1.34, 14.02, 40.59], [-0.17, 14.95, 40.57], [-0.29, 4.03, 40.12], [3.21, 1.48, 40.12], [2.67, 12.06, 39.22], [0.7, 2.79, 39.22], [4.74, 1.26, 39.23], [3.09, 14.47, 39.17], [2.35, 2.73, 39.21], [-0.89, 15.42, 39.22], [2.01, 13.51, 39.23], [3.2, 1.47, 38.32], [-0.29, 4.03, 38.3], [-0.15, 14.95, 37.87], [1.33, 14.01, 37.86], [4.74, 2.27, 37.8], [3.25, 3.21, 37.78], [2.54, 0.12, 37.35], [-0.2, 13.22, 37.34], [1.02, 0.32, 36.43], [2.35, 14.53, 36.43], [1.34, 13.0, 36.43], [1.37, 2.77, 36.44], [-1.05, 14.5, 36.43], [2.5, 3.66, 36.43], [0.35, 1.75, 36.44], [-0.2, 13.22, 35.53], [2.54, 0.12, 35.52], [3.25, 3.21, 35.08], [4.74, 2.27, 35.07], [1.33, 14.01, 35.01], [-0.15, 14.95, 35.0], [-0.29, 4.03, 34.57], [3.2, 1.48, 34.55], [2.67, 12.06, 33.65], [0.69, 2.79, 33.65], [4.74, 1.25, 33.65], [3.03, 14.51, 33.65], [2.35, 2.76, 33.65], [-0.9, 15.41, 33.65], [2.0, 13.5, 33.65], [3.2, 1.47, 32.75], [-0.29, 4.03, 32.73], [-0.15, 14.95, 32.3], [1.33, 14.01, 32.28], [4.74, 2.27, 32.23], [3.25, 3.21, 32.21], [2.54, 0.12, 31.78], [-0.2, 13.22, 31.76], [1.01, 0.31, 30.85], [2.36, 14.54, 30.86], [1.34, 13.0, 30.87], [1.42, 2.73, 30.93], [-1.05, 14.48, 30.86], [2.51, 3.67, 30.87], [0.36, 1.76, 30.87], [-0.18, 13.23, 29.97], [2.54, 0.12, 29.96], [3.24, 3.2, 29.54], [4.75, 2.29, 29.53], [1.35, 14.05, 29.43], [-0.13, 14.95, 29.38], [4.75, 4.03, 29.01], [3.22, 1.46, 29.01], [2.68, 12.15, 28.16], [0.7, 2.79, 28.11], [4.8, 1.24, 28.1], [3.12, 14.53, 27.84], [2.34, 2.71, 28.11], [-0.89, 15.45, 28.08], [2.14, 13.56, 28.21], [3.27, 1.51, 27.29], [4.7, 3.92, 27.26], [4.73, 2.29, 26.7], [3.24, 3.14, 26.72], [0.46, 7.1, 43.32], [1.85, 6.25, 43.32], [1.88, 7.78, 42.79], [0.44, 5.57, 42.78], [0.38, 8.22, 42.02], [2.96, 6.68, 42.01], [1.98, 5.12, 42.03], [0.88, 10.56, 42.24], [-0.5, 6.68, 41.99], [1.88, 11.5, 41.9], [-0.15, 9.63, 41.9], [0.39, 5.36, 41.07], [1.95, 7.97, 41.06], [2.67, 11.03, 40.66], [4.16, 10.12, 40.66], [1.93, 6.19, 40.59], [0.42, 7.12, 40.57], [-0.87, 11.86, 40.12], [2.63, 9.3, 40.12], [3.25, 4.23, 39.22], [0.11, 10.62, 39.22], [4.16, 9.08, 39.23], [3.67, 6.64, 39.17], [1.76, 10.56, 39.21], [-0.31, 7.59, 39.22], [2.6, 5.68, 39.23], [2.62, 9.3, 38.32], [-0.87, 11.86, 38.3], [0.43, 7.12, 37.87], [1.92, 6.18, 37.86], [4.16, 10.09, 37.8], [2.67, 11.04, 37.78], [1.95, 7.94, 37.35], [0.38, 5.39, 37.34], [0.43, 8.15, 36.43], [2.93, 6.7, 36.43], [1.92, 5.17, 36.43], [0.79, 10.59, 36.44], [-0.47, 6.68, 36.43], [1.92, 11.49, 36.43], [-0.24, 9.58, 36.44], [0.38, 5.39, 35.53], [1.95, 7.95, 35.52], [2.67, 11.04, 35.08], [4.16, 10.1, 35.07], [1.91, 6.18, 35.01], [0.43, 7.12, 35.0], [-0.87, 11.86, 34.57], [2.62, 9.3, 34.55], [3.26, 4.23, 33.65], [0.1, 10.62, 33.65], [4.16, 9.08, 33.65], [3.61, 6.68, 33.65], [1.77, 10.59, 33.65], [-0.32, 7.58, 33.65], [2.59, 5.67, 33.65], [2.62, 9.3, 32.75], [-0.87, 11.86, 32.73], [0.43, 7.12, 32.3], [1.92, 6.18, 32.28], [4.16, 10.09, 32.23], [2.67, 11.04, 32.21], [1.95, 7.94, 31.78], [0.38, 5.39, 31.76], [0.43, 8.14, 30.86], [2.93, 6.7, 30.85], [1.91, 5.17, 30.84], [0.84, 10.56, 30.94], [-0.48, 6.64, 30.87], [1.93, 11.5, 30.88], [-0.22, 9.58, 30.88], [0.38, 5.39, 29.96], [1.95, 7.94, 29.94], [2.67, 11.03, 29.56], [4.18, 10.09, 29.55], [1.91, 6.2, 29.38], [0.41, 7.12, 29.41], [-0.85, 11.86, 29.08], [2.65, 9.29, 29.0], [3.22, 4.25, 28.08], [0.14, 10.58, 28.14], [4.23, 9.07, 28.07], [3.69, 6.61, 27.8], [1.76, 10.61, 28.14], [-0.42, 7.6, 28.19], [2.65, 5.67, 28.11], [2.74, 9.54, 27.29], [4.14, 11.69, 27.36], [4.15, 10.2, 26.69], [2.63, 11.13, 26.74]], "relaxed_positions_A": [[4.03, 2.61, 7.37], [0.46, 5.22, 7.08], [3.57, 0.65, 7.11], [4.49, 4.56, 7.11], [3.0, 5.22, 8.64], [1.5, 2.61, 8.79], [2.6, 3.12, 8.79], [0.39, 2.09, 8.8], [4.03, 2.61, 10.43], [0.45, 5.22, 10.38], [3.66, 0.47, 10.38], [4.39, 4.75, 10.38], [2.99, 5.22, 12.01], [1.49, 2.61, 12.01], [2.63, 3.06, 12.01], [0.36, 2.16, 12.01], [4.03, 2.61, 13.63], [0.46, 5.22, 13.63], [3.67, 0.45, 13.63], [4.38, 4.77, 13.63], [2.99, 5.22, 15.25], [1.49, 2.61, 15.25], [2.63, 3.06, 15.25], [0.36, 2.16, 15.25], [4.03, 2.61, 16.88], [0.46, 5.22, 16.88], [3.67, 0.45, 16.88], [4.38, 4.77, 16.88], [2.99, 5.22, 18.5], [1.49, 2.61, 18.5], [2.63, 3.06, 18.5], [0.36, 2.16, 18.5], [4.04, 2.64, 20.15], [0.45, 5.2, 20.16], [3.67, 0.48, 20.15], [4.37, 4.77, 20.14], [3.04, 5.21, 21.96], [1.54, 2.6, 21.8], [2.66, 3.09, 21.86], [0.42, 2.12, 21.76], [4.13, 2.64, 23.4], [0.59, 5.25, 23.53], [3.72, 0.54, 23.44], [4.64, 4.65, 23.26], [4.3, 15.4, 25.41], [1.68, 2.61, 25.07], [2.7, 3.26, 25.13], [0.62, 1.96, 25.11], [1.96, 7.83, 7.37], [3.45, 10.44, 7.08], [1.5, 5.87, 7.11], [2.41, 9.78, 7.11], [0.92, 10.44, 8.64], [-0.58, 7.83, 8.79], [0.52, 8.34, 8.79], [3.38, 7.31, 8.8], [1.95, 7.83, 10.43], [3.44, 10.44, 10.38], [1.58, 5.69, 10.38], [2.31, 9.97, 10.38], [0.91, 10.44, 12.01], [-0.58, 7.83, 12.01], [0.56, 8.28, 12.01], [3.34, 7.38, 12.01], [1.95, 7.83, 13.63], [3.44, 10.44, 13.63], [1.59, 5.67, 13.63], [2.3, 9.98, 13.63], [0.91, 10.44, 15.25], [-0.58, 7.83, 15.25], [0.56, 8.28, 15.25], [3.34, 7.38, 15.25], [1.95, 7.83, 16.88], [3.44, 10.44, 16.88], [1.59, 5.67, 16.88], [2.3, 9.98, 16.88], [0.91, 10.44, 18.5], [-0.58, 7.83, 18.5], [0.56, 8.28, 18.5], [3.34, 7.38, 18.5], [1.91, 7.77, 20.1], [3.42, 10.45, 20.08], [1.6, 5.63, 20.19], [2.29, 9.98, 20.1], [0.83, 10.41, 21.63], [-0.71, 7.81, 21.69], [0.42, 8.27, 21.6], [3.23, 7.36, 21.78], [1.67, 7.79, 23.24], [3.31, 10.37, 23.23], [1.64, 5.85, 23.79], [2.2, 9.85, 23.22], [1.36, 6.48, 26.36], [-1.35, 8.12, 25.15], [-0.31, 8.04, 24.57], [2.63, 8.3, 25.81], [-0.12, 13.05, 7.37], [1.37, 15.66, 7.08], [-0.58, 11.09, 7.11], [0.34, 15.0, 7.11], [0.01, 0.0, 8.64], [2.41, 13.05, 8.79], [3.51, 13.56, 8.79], [1.3, 12.53, 8.8], [-0.12, 13.05, 10.43], [1.37, 15.66, 10.38], [-0.49, 10.91, 10.38], [0.24, 15.19, 10.38], [-1.17, 15.66, 12.01], [2.4, 13.05, 12.01], [3.54, 13.5, 12.01], [1.27, 12.59, 12.01], [-0.13, 13.05, 13.63], [1.37, 15.66, 13.63], [-0.48, 10.89, 13.63], [0.23, 15.2, 13.63], [-1.17, 15.66, 15.25], [2.4, 13.05, 15.25], [3.54, 13.5, 15.25], [1.27, 12.59, 15.25], [-0.13, 13.05, 16.88], [1.37, 15.66, 16.88], [-0.48, 10.89, 16.88], [0.23, 15.2, 16.88], [-1.17, 15.66, 18.5], [2.4, 13.05, 18.5], [3.54, 13.5, 18.5], [1.27, 12.59, 18.5], [-0.14, 13.07, 20.09], [2.54, 0.01, 20.15], [-0.52, 10.92, 20.06], [0.24, 15.19, 20.16], [5.09, 0.03, 21.82], [2.35, 13.06, 21.73], [3.47, 13.55, 21.66], [1.24, 12.56, 21.78], [-0.26, 13.07, 23.22], [2.64, -0.02, 23.48], [-0.65, 10.89, 23.23], [0.38, 15.07, 23.53], [0.74, 10.19, 24.76], [2.75, 12.67, 25.04], [3.46, 13.59, 24.74], [2.13, 11.66, 25.39], [0.12, 14.92, 43.12], [1.51, 14.06, 43.12], [1.54, 15.6, 42.59], [0.1, 13.38, 42.58], [1.21, 0.38, 41.82], [2.62, 14.49, 41.81], [1.64, 12.93, 41.83], [1.7, 2.72, 42.04], [-0.84, 14.49, 41.79], [2.7, 3.66, 41.69], [0.68, 1.79, 41.7], [0.05, 13.17, 40.87], [2.77, 0.13, 40.86], [3.5, 3.19, 40.46], [4.98, 2.28, 40.46], [1.59, 14.0, 40.39], [0.08, 14.94, 40.36], [-0.05, 4.02, 39.92], [3.45, 1.46, 39.91], [2.91, 12.05, 39.02], [0.94, 2.78, 39.02], [4.98, 1.24, 39.02], [3.33, 14.46, 38.97], [2.59, 2.72, 39.01], [-0.65, 15.4, 39.02], [2.26, 13.49, 39.02], [3.45, 1.46, 38.12], [-0.04, 4.02, 38.1], [0.09, 14.94, 37.67], [1.58, 14.0, 37.65], [4.98, 2.25, 37.6], [3.5, 3.19, 37.58], [2.78, 0.1, 37.15], [0.04, 13.2, 37.14], [1.26, 0.31, 36.23], [2.59, 14.51, 36.23], [1.58, 12.98, 36.23], [1.61, 2.75, 36.24], [-0.81, 14.49, 36.23], [2.74, 3.65, 36.23], [0.59, 1.74, 36.23], [0.04, 13.2, 35.33], [2.78, 0.1, 35.32], [3.5, 3.19, 34.88], [4.98, 2.25, 34.87], [1.57, 13.99, 34.81], [0.09, 14.94, 34.8], [-0.04, 4.02, 34.36], [3.45, 1.46, 34.35], [2.92, 12.05, 33.45], [0.93, 2.77, 33.45], [4.99, 1.24, 33.45], [3.27, 14.49, 33.45], [2.59, 2.75, 33.45], [-0.66, 15.39, 33.45], [2.25, 13.48, 33.45], [3.45, 1.46, 32.55], [-0.04, 4.02, 32.53], [0.09, 14.94, 32.1], [1.58, 14.0, 32.08], [4.98, 2.25, 32.03], [3.5, 3.19, 32.01], [2.78, 0.1, 31.58], [0.04, 13.2, 31.56], [1.25, 0.3, 30.64], [2.59, 14.51, 30.66], [1.58, 12.99, 30.66], [1.66, 2.71, 30.69], [-0.82, 14.46, 30.65], [2.74, 3.66, 30.67], [0.6, 1.74, 30.67], [0.05, 13.22, 29.78], [2.78, 0.1, 29.75], [3.47, 3.21, 29.32], [5.0, 2.27, 29.31], [1.58, 14.02, 29.22], [0.09, 14.93, 29.14], [5.0, 4.03, 28.78], [3.46, 1.46, 28.79], [2.92, 12.14, 27.96], [0.93, 2.77, 27.9], [5.05, 1.22, 27.88], [3.28, 14.51, 27.68], [2.58, 2.74, 27.9], [-0.66, 15.41, 27.81], [2.3, 13.52, 27.93], [3.54, 1.57, 27.09], [4.96, 3.96, 27.03], [4.99, 2.33, 26.48], [3.48, 3.18, 26.46], [0.7, 7.09, 43.12], [2.1, 6.23, 43.12], [2.12, 7.77, 42.59], [0.69, 5.55, 42.58], [0.63, 8.2, 41.82], [3.21, 6.67, 41.81], [2.22, 5.1, 41.83], [1.12, 10.55, 42.04], [-0.25, 6.67, 41.79], [2.12, 11.49, 41.69], [0.1, 9.62, 41.7], [0.64, 5.34, 40.87], [2.19, 7.95, 40.86], [2.92, 11.02, 40.46], [4.4, 10.11, 40.46], [2.17, 6.17, 40.39], [0.66, 7.11, 40.36], [-0.63, 11.85, 39.92], [2.87, 9.29, 39.91], [3.49, 4.22, 39.02], [0.36, 10.61, 39.02], [4.4, 9.07, 39.02], [3.91, 6.63, 38.97], [2.01, 10.55, 39.01], [-0.06, 7.57, 39.02], [2.84, 5.67, 39.02], [2.86, 9.29, 38.12], [-0.63, 11.85, 38.1], [0.67, 7.11, 37.67], [2.16, 6.17, 37.65], [4.4, 10.08, 37.6], [2.91, 11.02, 37.58], [2.2, 7.93, 37.15], [0.62, 5.37, 37.14], [0.68, 8.13, 36.23], [3.17, 6.69, 36.23], [2.16, 5.15, 36.23], [1.03, 10.58, 36.24], [-0.23, 6.66, 36.23], [2.16, 11.48, 36.23], [0.01, 9.57, 36.23], [0.62, 5.37, 35.33], [2.2, 7.93, 35.32], [2.91, 11.02, 34.88], [4.4, 10.08, 34.87], [2.16, 6.17, 34.81], [0.67, 7.11, 34.8], [-0.63, 11.84, 34.36], [2.86, 9.29, 34.35], [3.5, 4.22, 33.45], [0.35, 10.6, 33.45], [4.4, 9.07, 33.45], [3.85, 6.66, 33.45], [2.01, 10.58, 33.45], [-0.08, 7.56, 33.45], [2.83, 5.65, 33.45], [2.86, 9.29, 32.55], [-0.63, 11.85, 32.53], [0.67, 7.11, 32.1], [2.16, 6.17, 32.08], [4.4, 10.08, 32.03], [2.91, 11.02, 32.01], [2.2, 7.93, 31.58], [0.62, 5.37, 31.56], [0.67, 8.12, 30.66], [3.17, 6.68, 30.65], [2.16, 5.15, 30.65], [1.07, 10.53, 30.68], [-0.23, 6.61, 30.66], [2.16, 11.48, 30.66], [0.02, 9.55, 30.68], [0.62, 5.37, 29.76], [2.2, 7.92, 29.74], [2.92, 10.99, 29.33], [4.43, 10.05, 29.33], [2.17, 6.18, 29.21], [0.66, 7.09, 29.2], [-0.6, 11.86, 28.89], [2.88, 9.26, 28.75], [3.44, 4.28, 27.86], [0.38, 10.56, 27.96], [4.49, 9.01, 27.85], [3.93, 6.59, 27.7], [2.02, 10.52, 27.91], [-0.06, 7.52, 27.86], [2.81, 5.69, 27.83], [3.0, 9.35, 26.94], [4.38, 11.68, 27.21], [4.44, 10.24, 26.55], [2.9, 11.06, 26.57]], "largest_force_eV_per_A": 0.035}, "notes_on_the_results": {"warnings": ["Alone, the slab of B₄C has states deep in its gap, as a face that isn't fully reconstructed does. Its bare levels, the dipole and the work may therefore be far from a real surface's, and so may the line-up where the crystals hardly bond.", "The joined cell has next to no gap in r²SCAN, so the offsets depend on how the states there are filled.", "The joined cell has rearranged, moving an atom of Mg in MgCN₂ by 2.5 Å, and another search could end elsewhere.", "The crystals have begun to react or mix, and the values include that. These atoms have lost at least half of their shortest bonds to their own crystal, and are bonded to the other: 1 Mg of MgCN₂ (from N to C)."]}, "run_times": ["structure search with the learned potential PET-MAD and D3 (324 atoms): 1,799 s on 16 vCPUs (AMD EPYC).", "r²SCAN+rVV10 potentials and edges of a bulk crystal in our DFT code, 2 runs (4 to 15 atoms): 4 to 5 s each on 16 vCPUs (AMD EPYC).", "HSE06 band edges of a bulk crystal in our DFT code, 2 runs (4 to 15 atoms): 6 s each on 16 vCPUs (AMD EPYC).", "r²SCAN+rVV10 relaxation of a slab in our DFT code, 7 runs (144 to 324 atoms): 125 to 2,962 s each on 16 vCPUs (AMD EPYC, Intel Xeon).", "r²SCAN+rVV10 single point of a slab in our DFT code, 5 runs (144 to 324 atoms): 48 to 219 s each on 16 vCPUs (AMD EPYC, Intel Xeon)."]}